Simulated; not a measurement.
{"reaction": "Cu(dmap)2 + HCl → Cu(dmap)Cl + Hdmap", "what": "Protolysis in the gas: the Cl of HCl takes the place of dmap on Cu, and that leaves with its H.", "abbreviations": {"Hdmap": "1-dimethylamino-2-propanol, C5H13NO", "dmap": "1-dimethylamino-2-propoxide, C5H12NO"}, "about": "One reaction of two uncharged molecules in the gas. The first is a precursor for atomic layer or chemical vapour deposition, a fragment of one or the product of its earlier exchanges, and the other a co-reactant, etchant, by-product or radical that it may meet. Such reactions run where doses overlap, and are only analogues of those on a surface. The reaction was listed by rule, so the same pair may react faster in another way, and its molecules may never have been made. Each is taken as a monomer, though some, such as BH3 and many of Al's, dimerise. Formulas show which atoms are joined, and no multiple bonds.", "method": {"program": "PySCF 2.15.1, in Gaussian basis sets with density fitting. Elements beyond Kr have scalar-relativistic core potentials, and lighter ones no relativity.", "search": "The learned potential OrbMol-v2 searched each molecule's shapes, conformers and spins. It sought the path from random guesses with the bonds half made, and by drawing the free molecules together, and followed each saddle down on both sides. Isomers of one complex are taken to interconvert freely.", "structures": "The lowest few forms of each molecule and the lowest path's saddles were relaxed in ωB97X-D3(BJ), in def2-TZVP with def2-SVP on C and H. So were that path's intermediates, and the reactants' complex and the deepest one where the potential binds them by over 34 kJ/mol, in one whole spin. That functional also gave the harmonic vibrations (by finite differences), the dipoles, the Mayer bond orders and the Hirshfeld charges, whose free atoms are spherical, spin-restricted Hartree–Fock ones.", "energies": "Single points on those structures in def2-TZVPD, with no counterpoise correction. ωB97M-V is the main method, and each molecule has the spin that is lowest in it. Open shells are unrestricted, and so is a singlet saddle, pair's complex or molecule with a partly filled d shell, where ωB97X-D3(BJ) finds that lower. Those states were tested for stability only in that functional, from which the others start. The d⁰ molecules of Cr, Ru and Os were tested too, unless a doubt says otherwise, but are taken as open shells only where all four functionals prefer that by 8 kJ/mol or more, since exact exchange favours it. Other singlet molecules are restricted and untested. r²SCAN has no exact exchange, and usually puts barriers too low. Spin–orbit coupling is left out, but for the levels of free O, OH and halogen atoms, which are from separate first-order PBE0 runs in our DFT code.", "thermal_terms": "Ideal gases at 1 bar, of rigid rotors with unscaled harmonic vibrations, each in one conformer. The entropy of modes under about 100 cm⁻¹ is damped by Grimme's formula. All the methods share these terms.", "rates": "Transition-state theory from the free reactants over each saddle, with Eckart's tunnelling. That is in series with their meeting, as hard spheres 5 Å across, and with the products' parting, by detailed balance with such a meeting (or for a single product, with its falling apart at kT/h). They're forward rates, in the limit of high pressure, with any complex in a steady state. An error of 10 kJ/mol changes one eightfold at 300 °C. The shared entropies' error can be tenfold too, and isn't in the spread."}, "known_errors": ["Against measurements on small molecules, ωB97M-V missed three of our five marks. Its reaction enthalpies are off by 7 kJ/mol on average (8%) in 27 cases with no transition metal, which passed, and by 20 (24%) in 14 with one, which missed. Its 16 rates of abstraction are off threefold on average, which passed. Its 12 other rates are off twentyfold, and their changes between like cases by 106%, which missed. The worst are its only two of transition metals: Ti(NMe2)4 with NH3 is ten million times too slow, for no known reason, and Fe(CO)4 with H2, which changes spin, 20,000 times too fast. Its 20 activation energies are off by 7 kJ/mol (42%), which missed. In that order CCSD(T), which lacks that Ti case, is off by 6%, 16%, elevenfold, eightfold and 21%. Four more cases have no calculated rate. Nearly all the rates are of silanes and germanes, and none is of Mo, W, Ru, Rh or Ir, nor of an exchange between centres, a silylation, an addition to an oxo or a transfer of O.", "In 47 random cases with a rate, most of them small, a separate search from other random starts gave one over ten times higher in 1 (2%), by 300,000 times, and over ten times lower in 2.", "DFT refines only the potential's lowest saddle for a stage, unless that fails. "], "molecules": {"Cu(dmap)2": {"spin": "doublet", "reacting_bonds": ["Cu–O 1.88 Å, order 0.75; summed over that group's 2 donor atoms, 1.17"], "charges_e": ["Cu +0.57"], "dipole_D": 0.18, "symmetry_number": 2}, "HCl": {"spin": "singlet", "reacting_bonds": ["H–Cl 1.28 Å, order 0.99"], "dipole_D": 1.26, "symmetry_number": 1}, "Cu(dmap)Cl": {"spin": "doublet", "reacting_bonds": ["Cu–Cl 2.14 Å, order 0.95"], "charges_e": ["Cu +0.57"], "dipole_D": 6.27, "symmetry_number": 1}, "Hdmap": {"spin": "singlet", "reacting_bonds": ["H–O 0.97 Å, order 0.96"], "dipole_D": 2.67, "symmetry_number": 1}}, "reaction_enthalpy_at_298_K_kJ_mol": {"ωB97M-V": -8.6, "PW6B95-D3(BJ)": -13.7, "PBE0-D3(BJ)": -17.5, "r²SCAN-D4": -6.8, "range": "10.7 kJ/mol, 92% of their mean size", "signs": "agree"}, "of_which_zero_point_kJ_mol": 11.2, "reaction_entropy_at_298_K_J_mol_K": 71.2, "ωB97M-V_reaction_free_energy_at_1_bar_kJ_mol": {"100 °C": -35.3, "200 °C": -42.4, "300 °C": -49.4, "400 °C": -56.2}, "paths": [{"whole_spin": "doublet", "tries": 72, "path": "The lowest found. A lower one may exist.", "stages": [{"no_barrier": "On the potential the free reactants can fall together into the products' complex with no barrier. ωB97X-D3(BJ) single points at 22 places on that approach, from +4 to -142 kJ/mol over those molecules in their lowest spins, show none over 4 kJ/mol, though one between two of them wouldn't show, and that functional and basis tend to bind more than ωB97M-V does."}], "lowest_complexes_found": [{"what": "the products' complex", "enthalpy_over_the_free_reactants_at_298_K_kJ_mol": {"ωB97M-V": -120.7, "PW6B95-D3(BJ)": -120.3, "PBE0-D3(BJ)": -119.3, "r²SCAN-D4": -113.2, "range": "7.5 kJ/mol, 6% of their mean size", "signs": "agree"}, "entropy_at_298_K_J_mol_K": -143.5, "parting": ["Cu–N 2.14 Å, order 0.39; summed over that group's 2 donor atoms, 0.48", "H–Cl 2.39 Å, order 0.09"], "forming": ["Cu–Cl 2.27 Å, order 0.78", "H–O 0.97 Å, order 0.92"], "charge_on_the_first_reactants_atoms_e": 0.28, "spin_on_them": 0.94}]}], "rates": {"no_saddle": "The methods enter only by the reaction's free energy, so their agreement says nothing of the rate's error.", "°C": [100, 200, 300, 400], "log10_rate_constant_cm3_per_molecule_and_s": {"hard spheres": [-9.4, -9.4, -9.3, -9.3]}, "ωB97M-V_log10_chance_per_collision": [0.0, 0.0, 0.0, 0.0], "ωB97M-V_limited_at_300_°C_by": "the reactants' meeting, so this is only a ceiling, and the need to line up can make the real rate far lower"}, "run_times": ["search over shapes, conformers and spins, with the learned potential OrbMol-v2 (39 atoms): 197 s on 16 vCPUs (AMD EPYC).", "ωB97X-D3(BJ) relaxations and vibrations, and single points in four functionals, in PySCF (39 atoms): 6,426 s on 32 vCPUs (AMD EPYC).", "search over shapes, conformers and spins, with the learned potential OrbMol-v2, 3 runs (2 to 21 atoms): 10 to 74 s each on 4 vCPUs (AMD EPYC).", "ωB97X-D3(BJ) relaxations and vibrations, and single points in four functionals, in PySCF (2 atoms): 8 s on 4 vCPUs (AMD EPYC).", "ωB97X-D3(BJ) relaxations and vibrations, and single points in four functionals, in PySCF, 2 runs (20 to 21 atoms): 757 to 3,442 s each on 8 vCPUs (AMD EPYC).", "search for a reaction's path, with the learned potential OrbMol-v2 (41 atoms): 1,517 s on 16 vCPUs (Intel Xeon).", "ωB97X-D3(BJ) single points along a path, in PySCF (41 atoms): 4,515 s on 32 vCPUs (AMD EPYC).", "ωB97X-D3(BJ) relaxation of a complex, its vibrations, and single points in four functionals, in PySCF (41 atoms): 10,786 s on 32 vCPUs (AMD EPYC)."]}